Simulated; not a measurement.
{"material": "amorphous Si₁₉Ge₆Te₄₀.₅Se₃₄.₅", "family": "chalcogenide glasses", "design": {"Ge": 6, "As": 0, "Sb": 0, "Si": 19, "Ga": 0, "chalcogens": {"Te": 54, "Se": 46}}, "nominal_atomic_percent": {"Si": 19, "Ge": 6, "Te": 40.5, "Se": 34.5}, "method": "One small cell of this glass, which a learned potential quenched from the melt. r²SCAN-D3 in the DFT code relaxed the atoms without spin, in a cell whose volume the potential had set, and HSE06 was run on the result. A gap lies between a cell's highest filled and lowest empty levels at Γ. The gap without tail states leaves about four orbitals per hundred atoms out of each band. The formation energy is from the elements' crystals, with no correction. The quench is many orders of magnitude faster than any real melt's, and the glass has no hydrogen or pores, so a deposited film may be denser or lighter. This composition may crystallise or unmix when it is really melted. In tests r²SCAN-D3 lowered the potential's resting cells by 20 to 75 meV/atom, so the potential's structures are approximate.", "check_against_measurements": "None of these values has been checked against measurements.", "atoms_in_the_cell": {"Ge": 5, "Se": 27, "Si": 15, "Te": 32}, "shows_crystalline_order": false, "formation_energy_ev_per_atom": -0.118, "r2scan_gap_ev": 0.619, "r2scan_gap_without_tail_states_ev": 1.2, "hse06_gap_ev": 0.993, "hse06_gap_without_tail_states_ev": 1.659, "relaxation": {"converged": true, "steps": 12, "energy_change_ev": -2.023, "largest_force_left_ev_per_angstrom": 0.053}, "structure_from_the_learned_potential": {"cubic_cell_side_angstrom": 14.06, "positions_angstrom": {"Ge": [[8.443, 7.177, 3.613], [11.23, 5.85, 5.578], [3.103, 2.394, 9.674], [12.155, 8.706, 6.682], [2.378, 8.702, 2.57]], "Se": [[8.506, 10.706, 10.843], [10.482, 14.033, 13.185], [6.237, 13.635, 9.203], [5.003, 2.796, 11.029], [3.236, 0.273, 13.7], [13.206, 0.5, 7.35], [6.715, 0.121, 13.022], [11.707, 4.106, 7.114], [7.59, 10.167, 0.474], [11.204, 10.574, 13.643], [10.004, 9.018, 2.846], [8.976, 2.876, 0.422], [5.161, 11.004, 11.77], [0.513, 9.485, 12.22], [4.04, 8.154, 0.914], [13.074, 7.226, 5.053], [1.141, 1.867, 10.941], [12.961, 6.036, 1.823], [12.044, 3.833, 12.053], [1.645, 11.853, 7.399], [8.532, 2.134, 10.738], [11.254, 0.849, 2.773], [7.201, 6.184, 1.651], [2.021, 6.702, 3.912], [13.79, 13.113, 13.047], [2.163, 12.363, 10.665], [4.686, 4.49, 5.289]], "Si": [[6.512, 11.48, 9.998], [9.665, 9.187, 0.613], [2.862, 3.574, 6.356], [0.146, 11.602, 11.393], [7.02, 9.793, 12.348], [1.626, 14.02, 12.124], [10.87, 1.612, 0.661], [13.08, 9.261, 13.955], [12.397, 6.985, 14.013], [8.661, 1.297, 12.859], [13.095, 5.876, 12.04], [5.344, 7.124, 2.508], [6.515, 1.05, 10.945], [3.884, 5.524, 3.384], [13.464, 12.284, 7.584]], "Te": [[7.493, 13.388, 2.844], [0.28, 0.768, 5.038], [1.744, 0.379, 1.785], [12.287, 11.631, 9.747], [6.262, 7.363, 12.142], [9.893, 6.958, 13.524], [9.271, 3.31, 7.265], [6.768, 13.421, 5.497], [3.364, 10.607, 4.113], [3.883, 0.497, 3.541], [3.518, 4.027, 1.394], [8.012, 6.62, 10.164], [4.084, 7.153, 8.403], [2.316, 4.78, 8.589], [13.828, 8.095, 8.636], [9.72, 7.664, 6.733], [6.176, 8.612, 4.339], [0.833, 3.501, 4.845], [13.03, 2.833, 0.121], [6.385, 5.707, 8.131], [1.44, 5.766, 11.806], [1.845, 9.587, 6.21], [8.123, 11.26, 6.558], [10.12, 12.592, 2.898], [5.984, 10.11, 7.919], [5.488, 2.285, 2.194], [0.095, 9.978, 2.053], [11.809, 7.154, 10.238], [3.496, 1.334, 7.341], [8.448, 3.323, 4.657], [12.142, 11.157, 5.751], [10.462, 4.751, 3.329]]}}, "structure_relaxed_by_dft": {"cubic_cell_side_angstrom": 14.06, "positions_angstrom": {"Ge": [[8.36, 7.37, 3.267], [11.126, 5.903, 5.531], [3.083, 2.438, 9.693], [12.114, 8.565, 6.845], [2.217, 8.648, 2.678]], "Se": [[8.255, 10.701, 10.469], [10.632, 0.058, 12.856], [5.838, 13.719, 9.346], [4.924, 2.871, 11.138], [3.424, 0.225, 13.69], [13.274, 0.308, 7.636], [6.858, 0.113, 12.96], [11.489, 3.84, 6.689], [7.759, 10.259, 0.163], [11.466, 10.563, 13.717], [10.003, 9.089, 2.657], [9.174, 2.883, 0.252], [5.031, 10.926, 11.88], [0.825, 9.531, 12.463], [3.871, 8.254, 1.028], [12.823, 7.399, 4.889], [1.157, 1.862, 10.982], [12.672, 5.788, 2.035], [12.165, 3.937, 11.722], [1.625, 11.634, 7.531], [8.444, 2.168, 10.614], [11.644, 0.989, 2.463], [7.048, 6.417, 1.452], [1.823, 6.603, 3.901], [13.942, 13.235, 13.193], [2.173, 12.403, 10.652], [4.539, 4.397, 5.206]], "Si": [[6.169, 11.529, 10.002], [9.77, 9.196, 0.413], [2.753, 3.565, 6.416], [0.277, 11.58, 11.633], [6.993, 9.752, 12.127], [1.741, 0.002, 12.175], [11.125, 1.665, 0.349], [13.226, 9.103, 14.029], [12.469, 6.817, 0.088], [8.773, 1.32, 12.7], [13.242, 5.928, 12.119], [5.215, 7.154, 2.561], [6.437, 1.145, 10.977], [3.748, 5.503, 3.346], [13.443, 12.111, 7.811]], "Te": [[7.806, 13.312, 3.103], [0.296, 0.558, 5.272], [2.058, 0.102, 1.824], [12.38, 11.54, 10.018], [6.356, 7.293, 11.931], [10.002, 6.917, 13.391], [9.004, 3.708, 7.191], [7.747, 13.734, 5.825], [3.465, 10.207, 4.382], [4.279, 0.393, 3.367], [3.382, 3.985, 1.351], [8.085, 6.476, 10.03], [3.982, 6.909, 8.522], [2.091, 4.753, 8.744], [13.746, 7.821, 8.697], [9.714, 7.506, 6.99], [6.176, 8.585, 4.423], [0.61, 3.231, 5.028], [13.252, 2.814, 13.757], [6.358, 5.886, 7.83], [1.606, 5.944, 11.856], [1.766, 9.33, 6.485], [7.976, 11.188, 6.81], [10.436, 12.789, 2.636], [5.451, 10.507, 7.783], [5.54, 2.474, 1.955], [0.065, 9.967, 2.196], [11.803, 7.587, 10.757], [3.619, 1.396, 7.349], [8.009, 3.532, 4.6], [11.912, 11.064, 6.118], [10.017, 5.113, 3.223]]}}, "run_times": ["a learned potential's quench at 0.5 K/ps in LAMMPS, 4 melts to a run, 4 runs (400 atoms): 6,054 to 11,433 s each on 4 vCPUs (AMD EPYC).", "a learned potential's quench of 6 small cells in LAMMPS (79 atoms): 412 s on 4 vCPUs (AMD EPYC).", "r²SCAN-D3 relaxation, 6 runs (79 to 81 atoms): 127 to 651 s each on 16 vCPUs (AMD EPYC, Intel Xeon).", "r²SCAN-D3 single point, 6 runs (79 to 81 atoms): 8 to 21 s each on 16 vCPUs (AMD EPYC).", "HSE06 single point, 6 runs (79 to 81 atoms): 40 to 56 s each on 16 vCPUs (AMD EPYC)."]}